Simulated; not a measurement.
{"property": "how strain changes a point defect's energies", "host": "wurtzite AlN", "formula": "AlN", "defect": "Hf on a site of Al paired with Hf on a site of Al", "symbol": "Hf_Al–Hf_Al", "method": "Plane-wave PAW DFT, in a supercell of 300 sites with one k-point at Γ, Gaussian smearing of 0.01 eV and no symmetry, at 0 K and without vibrations, dispersion or spin–orbit coupling. Each charge starts from its own lowest site, structure and spin, which a search of many sites, rebonded shapes and random moves had found in r²SCAN and HSE06, without strain and with an older build. HSE06 relaxed the atoms to 0.005 eV/Å without strain, and to 0.01 at each strain of the series. DD-r²SCAN and r²SCAN each moved the atoms again, without strain. Each method has its own lattice and elastic constants, and its cutoff's middle is 510 eV in HSE06, 570 eV in DD-r²SCAN and 570 eV in r²SCAN. DD-r²SCAN is a dielectric-dependent global hybrid on r²SCAN, whose 23.6% of exact exchange is the inverse of r²SCAN's optical permittivity. G₀W₀ gives only the slope of the host's gap, on r²SCAN's orbitals and lattice and among 6×6×2 k-points, and warned that its gap or screening isn't converged. Each relaxed cell was searched for lower electronic states, with an open shell's net spin held. A strained one starts from the unstrained structure and magnetic order, so another form may come lower under strain. Dipoles come from the stress less the perfect supercell's, averaged over the defect's own symmetry. Charged formation energies have Kumagai and Oba's correction, with r²SCAN's static permittivity and its slope in the strain. Their dipoles take the band edge's own slope, in place of the program's estimated offset.", "known_error": "Against measurements, and as a share of their mean size, HSE06 missed the volumes of 12 dopants in Si, Ge, GaAs and diamond by 20% on average, the pressure shifts of 16 levels in Si, Ge, GaAs and InP by 19%, and the traceless dipoles of 6 defects in Si and diamond by 26%, with every clear sign right. Most of those levels' shifts are largely the band's own. No other host was checked, and so no oxide or nitride.", "definitions": "Strain and stress are positive in tension. The conventional cell's a lies along x and its b in the plane of x and y, and tensors are listed as xx, yy, zz, yz, xz and xy. The elastic dipole is minus the formation energy's slope in the strain, with the atoms' chemical potentials fixed. The relaxation volume is that energy's slope in the pressure, where 1 Å³ is 6.24 meV/GPa. It's the crystal's change of volume at a fixed number of sites. An atom's listed neighbours are only its nearest, and may leave out bonds that are over about a tenth longer. A charged defect's values depend on where its electrons go, and have the Fermi level tied to the valence band's top unless they name the conduction band. Where a strain splits either edge, dipoles and slopes take its mean, while the series takes the highest valence state and the lowest conduction one. Under biaxial strain the crystal is a film on the named plane with a free face, and under uniaxial stress a bar along the named direction with free sides, both by linear elasticity. Slopes are for the printed orientation under each equivalent plane or direction. The series takes at each sign the one that lowers the energy most, as if the defect could turn. Each charge is oriented and turned by itself, so the difference of two charges' printed slopes needn't be a level's. The values hold only for the printed form and its copies under the host's symmetry. Any form on an unlike site or along an unlike bond (basal instead of along c, or the reverse) wasn't strained, though it can lie close in energy and have slopes of the other sign.", "notes": ["At the charge 0: Another spin lay close in the search, so the spin is uncertain.", "By the search it can also take the charge -2 and +2, at which it wasn't strained.", "At a biaxial strain of -2% in HSE06, the charge 0 may have changed its form, as an atom moved 0.20 Å and its energy is 21 meV higher than the stresses account for."], "host_crystal": {"space_group": "P6_3mc", "a_b_c_Å": {"HSE06": [3.105, 3.105, 4.968], "DD-r²SCAN": [3.094, 3.094, 4.951], "r²SCAN": [3.107, 3.107, 4.979]}, "volume_per_atom_Å3": {"HSE06": 10.37, "DD-r²SCAN": 10.26, "r²SCAN": 10.41}, "bulk_modulus_GPa": {"HSE06": 212, "DD-r²SCAN": 220, "r²SCAN": 210}, "elastic_constants_in_HSE06_GPa": {"C11": 406, "C12": 140, "C13": 110, "C33": 381, "C44": 123, "C66": 133}, "band_gap_eV": {"HSE06": 5.62, "DD-r²SCAN": 6.79, "r²SCAN": 4.91}, "gap_under_pressure_meV_per_GPa": {"HSE06": 43.7, "DD-r²SCAN": 43.8, "r²SCAN": 42.1, "G₀W₀": 47.5}, "dipole_to_add_per_unit_charge_for_the_conduction_band_in_HSE06_eV": [12.2, 12.2, 4.4, 0.0, 0.0, 0.0]}, "states": [{"charge": 1, "net_spin_μB": 1, "structure_in_HSE06": {"point_group_within_0.04_Å": "m", "in_words": "One Hf has 4 N at 2.03 to 2.08 Å, and lies on a site of Al, which in the perfect crystal has 4 neighbours at a mean 1.89 Å. A second has the same distances. The largest moments, in μB, are 0.28 on Hf and 0.28 on Hf.", "nearest_atoms_Å": ["Hf 0.76 -1.32 0.00", "Hf -0.76 1.32 0.00", "N 2.46 -0.42 -0.64", "N 0.87 2.34 -0.64", "N -1.02 -0.59 -0.71", "N 0.74 -1.39 2.05", "N -0.83 1.34 2.05", "N -2.50 2.28 -0.60", "N 0.72 -3.31 -0.60"]}, "Bader_charges_and_volumes_in_HSE06": "Hf +2.17 e and 12.1 Å³; Hf +2.16 e and 12.1 Å³; the perfect host's Al +2.48 e and 3.7 Å³; the perfect host's N -2.48 e and 17.0 Å³", "elastic_dipole_eV": {"HSE06": [22.5, 21.0, 24.6, 0.2, 0.3, 1.2], "DD-r²SCAN": [23.4, 21.9, 25.5, 0.2, 0.3, 1.3], "r²SCAN": [21.8, 20.5, 24.9, 0.2, 0.3, 1.2]}, "relaxation_volume_Å3": {"HSE06": 17.3, "DD-r²SCAN": 17.3, "r²SCAN": 17.2}, "relaxation_volume_with_the_Fermi_level_at_the_conduction_band_Å3": {"HSE06": 24.3, "DD-r²SCAN": 24.3, "r²SCAN": 24.0}, "slopes_of_the_formation_energy": {"meV_per_%_of_biaxial_strain": {"(0 0 1)": {"HSE06": -293, "DD-r²SCAN": -309, "r²SCAN": -286}}, "meV_per_%_of_strain_under_uniaxial_stress": {"[1 0 0], [1 1 0]": {"HSE06": -113, "DD-r²SCAN": -120, "r²SCAN": -111}, "[0 1 0]": {"HSE06": -86, "DD-r²SCAN": -90, "r²SCAN": -85}}}}, {"charge": 0, "net_spin_μB": 2, "structure_in_HSE06": {"point_group_within_0.04_Å": "m", "in_words": "One Hf has 4 N at 2.05 to 2.13 Å and 1 Hf at 2.89 Å, and lies 0.18 Å from a site of Al, which in the perfect crystal has 4 neighbours at a mean 1.89 Å. A second has the same distances. The host's other largest moves are N by 0.40 Å. The largest moments, in μB, are 0.55 on Hf and 0.55 on Hf.", "nearest_atoms_Å": ["Hf -0.72 -1.25 0.00", "Hf 0.72 1.25 0.00", "N 2.52 0.41 -0.53", "N 0.90 -2.38 -0.53", "N -1.16 0.67 -0.63", "N -0.84 -1.33 2.11", "N 0.74 1.40 2.11", "N 0.70 3.32 -0.51", "N -2.52 -2.26 -0.51"]}, "Bader_charges_and_volumes_in_HSE06": "Hf +1.96 e and 12.8 Å³; Hf +1.96 e and 12.8 Å³", "elastic_dipole_eV": {"HSE06": [30.0, 26.1, 15.9, -0.4, 0.7, -3.3], "DD-r²SCAN": [31.3, 27.2, 16.5, -0.4, 0.7, -3.5], "r²SCAN": [29.3, 25.5, 16.0, -0.5, 0.8, -3.3]}, "relaxation_volume_Å3": {"HSE06": 17.8, "DD-r²SCAN": 17.8, "r²SCAN": 17.7}, "slopes_of_the_formation_energy": {"meV_per_%_of_biaxial_strain": {"(0 0 1)": {"HSE06": -469, "DD-r²SCAN": -493, "r²SCAN": -460}}, "meV_per_%_of_strain_under_uniaxial_stress": {"[1 0 0], [0 1 0]": {"HSE06": -191, "DD-r²SCAN": -202, "r²SCAN": -188}, "[1 1 0]": {"HSE06": -117, "DD-r²SCAN": -123, "r²SCAN": -115}}}}, {"charge": -1, "net_spin_μB": 1, "structure_in_HSE06": {"point_group_within_0.04_Å": "m", "in_words": "One Hf has 4 N at 2.04 to 2.21 Å, 1 Hf at 2.85 Å and 2 Al at 2.86 to 2.94 Å, and lies 0.23 Å from a site of Al, which in the perfect crystal has 4 neighbours at a mean 1.89 Å. A second has the same distances. The host's other largest moves are N by 0.40 Å, N by 0.34 Å and N by 0.34 Å. The largest moments, in μB, are 0.25 on Hf and 0.25 on Hf.", "nearest_atoms_Å": ["Hf 0.71 1.23 0.00", "Hf -0.71 -1.23 0.00", "N 0.83 -2.45 -0.55", "N 2.54 0.51 -0.55", "N -1.22 0.70 -0.61", "N 0.69 1.43 2.12", "N -0.90 -1.32 2.12", "N -2.60 -2.24 -0.52", "N 0.64 3.37 -0.52", "Al 2.15 -1.24 0.09", "Al 0.71 -2.19 -2.39", "Al 2.25 0.48 -2.39"]}, "Bader_charges_and_volumes_in_HSE06": "Hf +1.71 e and 13.5 Å³; Hf +1.71 e and 13.5 Å³", "elastic_dipole_eV": {"HSE06": [35.5, 34.2, 12.7, -0.8, 1.4, -1.1], "DD-r²SCAN": [36.4, 35.1, 15.6, -1.7, 3.0, -1.1], "r²SCAN": [34.2, 32.9, 15.0, -1.8, 3.1, -1.2]}, "relaxation_volume_Å3": {"HSE06": 20.1, "DD-r²SCAN": 20.4, "r²SCAN": 20.3}, "relaxation_volume_with_the_Fermi_level_at_the_conduction_band_Å3": {"HSE06": 13.1, "DD-r²SCAN": 13.4, "r²SCAN": 13.6}, "slopes_of_the_formation_energy": {"meV_per_%_of_biaxial_strain": {"(0 0 1)": {"HSE06": -623, "DD-r²SCAN": -626, "r²SCAN": -588}}, "meV_per_%_of_strain_under_uniaxial_stress": {"[1 0 0], [0 1 0]": {"HSE06": -230, "DD-r²SCAN": -231, "r²SCAN": -218}, "[1 1 0]": {"HSE06": -204, "DD-r²SCAN": -206, "r²SCAN": -193}}}}], "levels": [{"transition": "(+1/0)", "above_the_valence_band_eV": {"HSE06": 4.39, "DD-r²SCAN": 4.95, "r²SCAN": 3.83}, "growth_of_its_distance_from_the_valence_band_meV_per_GPa": {"HSE06": 3, "DD-r²SCAN": 3, "r²SCAN": 3}, "growth_of_its_distance_from_the_conduction_band_meV_per_GPa": {"HSE06": 41, "DD-r²SCAN": 41, "r²SCAN": 39}}, {"transition": "(0/-1)", "above_the_valence_band_eV": {"HSE06": 5.0, "DD-r²SCAN": 5.63, "r²SCAN": 4.45}, "growth_of_its_distance_from_the_valence_band_meV_per_GPa": {"HSE06": 14, "DD-r²SCAN": 17, "r²SCAN": 17}, "growth_of_its_distance_from_the_conduction_band_meV_per_GPa": {"HSE06": 29, "DD-r²SCAN": 27, "r²SCAN": 26}}], "agreement_of_the_methods": "Each of the defect's volumes and slopes has 3 methods. Of the 17 that aren't close to zero, they agree on every sign, and their range is a median 6% of the largest size. They agree on the order of the charges' volumes.", "series_in_HSE06": {"hydrostatic_pressure": {"volume_change_%": [-1.5, 0.0, 1.5], "pressure_GPa": [3.27, 0.0, -3.08], "band_gap_eV": [5.761, 5.623, 5.485], "charge_+1": {"change_in_formation_energy_meV": [349, 0, -336], "the_same_at_the_conduction_band_meV": [487, 0, -473], "mean_distance_from_Hf_to_its_4_nearest_N_Å": [2.046, 2.053, 2.06]}, "charge_0": {"change_in_formation_energy_meV": [358, 0, -347], "mean_distance_from_Hf_to_its_4_nearest_N_Å": [2.083, 2.091, 2.098]}, "charge_-1": {"change_in_formation_energy_meV": [385, 0, -395], "mean_distance_from_Hf_to_its_4_nearest_N_Å": [2.107, 2.117, 2.126]}, "(+1/0)_above_the_valence_band_eV": [4.395, 4.386, 4.375], "(0/-1)_above_the_valence_band_eV": [5.03, 5.004, 4.955]}, "biaxial_strain_on_(0 0 1)": {"strain_%": [-2.0, -1.0, 0.0, 1.0, 2.0], "stress_GPa": [-10.51, -5.05, 0.0, 4.65, 8.92], "volume_change_per_unit_strain": 1.42, "band_gap_eV": [6.014, 5.84, 5.623, 5.405, 5.189], "rise_of_the_valence_top_beyond_its_mean_slope_meV": [28, -2, 0, -4, -15], "charge_+1": {"change_in_formation_energy_meV": [580, 282, 0, -304, -627], "the_same_at_the_conduction_band_meV": [971, 500, 0, -521, -1061], "mean_distance_from_Hf_to_its_4_nearest_N_Å": [2.039, 2.046, 2.053, 2.061, 2.07]}, "charge_0": {"change_in_formation_energy_meV": [902, 469, 0, -468, -932], "mean_distance_from_Hf_to_its_4_nearest_N_Å": [2.075, 2.082, 2.091, 2.099, 2.109]}, "charge_-1": {"change_in_formation_energy_meV": [1137, 624, 0, -619, -1227], "mean_distance_from_Hf_to_its_4_nearest_N_Å": [2.105, 2.109, 2.117, 2.127, 2.136]}, "(+1/0)_above_the_valence_band_eV": [4.708, 4.572, 4.386, 4.221, 4.081], "(0/-1)_above_the_valence_band_eV": [5.238, 5.159, 5.004, 4.853, 4.708]}, "uniaxial_stress_along_[1 0 0]_unless_another_is_named": {"strain_%": [-1.0, 0.0, 1.0], "stress_GPa": [-3.53, 0.0, 3.35], "volume_change_per_unit_strain": 0.51, "band_gap_eV": [5.698, 5.623, 5.544], "charge_+1": {"direction": ["[0 1 0]", null, "[1 0 0]"], "change_in_formation_energy_meV": [82, 0, -117], "the_same_at_the_conduction_band_meV": [157, 0, -196], "mean_distance_from_Hf_to_its_4_nearest_N_Å": [2.052, 2.053, 2.057]}, "charge_0": {"direction": ["[1 1 0]", null, "[1 0 0]"], "change_in_formation_energy_meV": [114, 0, -192], "mean_distance_from_Hf_to_its_4_nearest_N_Å": [2.089, 2.091, 2.095]}, "charge_-1": {"direction": ["[1 1 0]", null, "[1 0 0]"], "change_in_formation_energy_meV": [181, 0, -239], "mean_distance_from_Hf_to_its_4_nearest_N_Å": [2.114, 2.117, 2.12]}, "(+1/0)_above_the_valence_band_eV": [4.418, 4.386, 4.31], "(0/-1)_above_the_valence_band_eV": [5.07, 5.004, 4.957]}}, "run_times": ["HSE06 relaxation and search for lower states of the perfect supercell, in the DFT code (300 atoms): 30 s on one H100.", "HSE06 relaxation and search for lower states, in the DFT code, 3 runs (300 atoms): 39 to 58 s each on one H100.", "HSE06 relaxations and searches for lower states under strain of the perfect supercell, in the DFT code, 5 runs (300 atoms): 50 to 97 s each on one H200.", "HSE06 relaxations and searches for lower states under strain, in the DFT code, 3 runs (300 atoms): 213 to 386 s each on one H100.", "DD-r²SCAN relaxation and search for lower states of the perfect supercell, in the DFT code (300 atoms): 43 s on one H200.", "DD-r²SCAN relaxation and search for lower states, in the DFT code, 3 runs (300 atoms): 52 to 89 s each on one H100.", "r²SCAN relaxation and search for lower states of the perfect supercell, in the DFT code (300 atoms): 66 s on 16 vCPUs (AMD EPYC).", "r²SCAN relaxation and search for lower states, in the DFT code, 3 runs (300 atoms): 317 to 552 s each on 16 vCPUs (Intel Xeon 6975P-C, Intel Xeon Platinum 8488C)."]}